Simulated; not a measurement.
{"material": "Fd-3m YIr₂(111) on Pa-3 RuTe₂(111)", "family": "metals on semiconductors and insulators", "design": {"substrate": "RuTe2", "film": "YIr2", "fit": 1}, "method": "One abrupt interface between two stoichiometric slabs in vacuum, at 0 K, with the film strained to the substrate. Indices are on the axes of each space group's standard setting. Each crystal was relaxed beforehand in r²SCAN+rVV10 in VASP. The learned potential PET-MAD ranked its faces and endings, and with D3 chose the arrangement, and but for magnetic metals and some other magnets set the film's thinning and inner displacements and each slab's far face, which DFT holds as they are. r²SCAN+rVV10 in our DFT code (PAW, 480 eV, dipole correction) relaxed up to 6 Å on each side of the interface, and the same atoms of each slab alone, for up to three pairs of endings. The values are those of the pair with the highest work of separation less the cost of its two cuts, which is the potential's less what the bare slabs gain in DFT. Band edges are those of the unstrained bulk crystals in HSE06, plus any spin–orbit shift from r²SCAN in VASP, lined up by the atoms' potentials in each slab's middle, and followed to the interface along any field there.", "check_against_measurements": {"summary": "The barriers were compared with published measurements on 249 pairs, whatever face was measured and with a pair's two barriers related by its measured gap, and were 0.45 eV off for electrons and 0.53 for holes (root mean square), with the largest misses on wide gaps. Their differences between two substrates under one metal beat predicting none, though for electrons only narrowly without the gaps of over 5 eV, but those between two metals on one substrate didn't: they were 0.44 eV off against 0.38, though 70% of those measured at 0.2 eV or more had the right sign. The works were compared with those of 62 pairs, mostly from liquid drops on ceramics or glass and then raised by 28% (the median by which the solid metals' calculated surface energies exceed their liquids' measured surface tensions), and were 0.76 J/m² too high on average, most of all on nitrides, SiC and diamond, and their differences were worse than predicting none (1.04 against 0.54 J/m²). The dipole is unchecked. Where two metals' barriers were calculated to differ by 0.65 eV or more, the measured difference was typically a third of that, so a ranking of metals is the calculation's, and may not hold in real contacts. The 25 electron barriers that were calculated at 0.6 eV or less, with 1.5 eV or more for holes, were 0.5 eV too low on average. About a fifth of the library was added after this comparison: most of its magnets, ordered alloys and semimetals, every crystal of over 24 atoms, and those with Pr, Nd or a noble gas. Eleven electron barriers with those metals, seven of them Cr's, were then 0.77 eV off, or 0.43 without Cr on BN, which was 2.2 eV too low. Three more were stopped unfinished.", "properties": {"electron barrier": {"bar": "missed, with an error in a change of substrate of 0.63 eV, against a bar of 0.40 and 1.31 for predicting no change", "least_change_taken_as_resolved": "0.65 eV"}, "hole barrier": {"bar": "missed, with an error in a change of substrate of 0.80 eV, against a bar of 0.40 and 1.71 for predicting no change", "least_change_taken_as_resolved": "0.8 eV"}}, "failed": {"a barrier's change between two metals on one substrate": "an error of 0.44 eV, against a bar of 0.40 and 0.38 for predicting no change", "work of separation": "an error in a change of 1.04 J/m², against a bar of 0.45 and 0.54 for predicting no change"}}, "known_limit": "Against measurements of liquid metals on crystals with a gap, this method's works of separation did worse than predicting no change. They are those of ideal, clean faces, and can be many times the measured ones, above all on diamond, SiC and nitrides.", "warnings": ["Nothing tests how far the two crystals would react in time, or whether this interface could be grown. Other faces, endings or oxygen contents can give very different values."], "caution": "Some of these results are doubtful; see the notes after them.", "substrate": {"formula": "RuTe2", "space_group": "Pa-3", "lattice_lengths_A": [6.417, 6.417, 6.417], "face": "(111)", "cells_in_the_ending": 1, "outer_planes_before_relaxing": "Te₃, Te at 0.9 Å, Ru₄ at 1.4 Å, Te at 1.8 Å", "on_the_relaxed_bare_face": "each element's outermost atom lies at a depth of 0.0 Å for Te and 1.2 Å for Ru", "hse06_gap_eV": 0.7, "r2scan_rvv10_gap_without_spin_orbit_coupling_eV": 0.26, "spin_orbit_coupling_included": true, "bare_ionisation_energy_eV": 5.89, "bare_electron_affinity_eV": 5.19}, "film": {"formula": "YIr2", "space_group": "Fd-3m", "lattice_lengths_A": [7.514, 7.514, 7.514], "face": "(111)", "cells_in_the_ending": 1, "outer_planes_before_relaxing": "Ir, Y at 0.5 Å, Ir₃ at 2.2 Å", "on_the_relaxed_bare_face": "each element's outermost atom lies at a depth of 0.0 Å for Ir and 0.4 Å for Y", "note": "The lattice lengths are the unstrained crystal's, and the bare levels the strained film's.", "bare_work_function_eV": 3.55}, "fit": "3 cells of YIr₂(111) on 1 of RuTe₂(111), with [11-2] along [10-1], in 71.3 Å² and 126 atoms; the film is strained by −1.4% and −1.4% in the plane and +1.3% along its normal", "values": {"electron_barrier_eV": -0.24, "hole_barrier_eV": 0.94, "work_of_separation_J_per_m2": 2.81, "shortest_distance_across_A": 2.7, "interface_dipole_eV": -1.4}, "standard_errors": {"electron_barrier_eV": 0.24, "hole_barrier_eV": 0.24, "interface_dipole_eV": 0.24, "shortest_distance_across_A": 0.09}, "definitions": {"electron_barrier_eV": "The substrate's conduction edge less the Fermi level.", "hole_barrier_eV": "The Fermi level less the substrate's valence edge.", "work_of_separation_J_per_m2": "The energy to part the interface into two relaxed slabs, with the film still strained.", "shortest_distance_across_A": "The shortest distance between an atom of the substrate and one of the film.", "interface_dipole_eV": "How far joining raises the film's levels against the substrate's, from where a common vacuum level puts them.", "standard_errors": "Rough allowances for tied endings, a field in a slab, charge in r²SCAN's bands or a semimetal's gap on the k-mesh. They aren't statistical, and leave out the method's own error."}, "search": ["the learned potential PET-MAD, with D3's dispersion, relaxed 96 placings of 6 pairs of endings, and has a work of separation of 2.88 J/m² for this one", "RuTe₂ ends, before relaxing and in one cell of its face, in Te₃, Te at 0.9 Å, Ru₄ at 1.4 Å, Te at 1.8 Å", "YIr₂ ends, before relaxing and in one cell of its face, in Ir, Y at 0.5 Å, Ir₃ at 2.2 Å"], "other_endings": ["in the same DFT with RuTe₂ ending in Te, Te₂ at 0.9 Å, Te at 1.9 Å, Ru₄ at 2.3 Å (the cut goes through a plane of Te₃, and leaves it partly filled, with Te), which ranks 0.07 J/m² behind: electron barrier −0.23 eV, hole barrier 0.93 eV, dipole −1.40 eV and work of separation 2.80 J/m², with a bare ionisation energy of 5.89 eV for RuTe₂ and Ir–Te nearest across (its joined cell's furthest atom, of Te, moved 2.49 Å; less sure, for charge in r²SCAN's own bands, a negative barrier, states deep in a bare slab's gap, a rearranged joined cell and a rearranged bare slab)", "in the same DFT with YIr₂ ending in Y, Ir at 0.5 Å, Y at 1.1 Å, Ir₃ at 2.7 Å, which ranks 0.28 J/m² behind: electron barrier −0.23 eV, hole barrier 0.93 eV, dipole −1.13 eV and work of separation 2.70 J/m², with a bare work function of 3.84 eV for YIr₂ and Ir–Te nearest across (its joined cell's furthest atom, of Te, moved 1.02 Å; less sure, for charge in r²SCAN's own bands, a negative barrier and states deep in a bare slab's gap)", "another pair of endings ties with the first, in this ranking or in the potential's alone, so its values could have come first"], "bonding": "shortest distance across 2.70 Å (Ir–Te, the film's atom first); contacts within 1.17 times their covalent radii and 0.7 Å of both atoms' shortest: Ir–Te 8.4 per nm² at 2.70–3.26 Å, Y–Te 7.0 per nm² at 2.84–3.08 Å, Ir–Ru 4.2 per nm² at 2.87–2.89 Å, Y–Ru 1.4 per nm² at 3.22 Å", "structure": {"cell_A": [[9.075, 0.0, 0.0], [-4.537, 7.859, 0.0], [0.0, 0.0, 48.0]], "symbols": "Te Te Te Te Ru Ru Ru Ru Te Te Te Te Te Te Te Te Ru Ru Ru Ru Te Te Te Te Te Te Te Te Ru Ru Ru Ru Te Te Te Te Te Te Te Te Ru Ru Ru Ru Te Te Te Te Te Te Te Te Ru Ru Ru Ru Te Te Te Te Te Te Te Te Ru Ru Ru Ru Te Te Te Te Y Ir Ir Ir Y Ir Y Ir Ir Ir Y Ir Y Ir Ir Ir Y Ir Y Ir Ir Ir Y Ir Y Ir Ir Ir Y Ir Y Ir Ir Ir Y Ir Y Ir Ir Ir Y Ir Y Ir Ir Ir Y Ir Y Ir Ir Ir Y Ir", "substrate_atoms": 72, "positions_from_the_learned_potential_A": [[4.0, 4.99, 6.75], [2.75, 0.97, 6.74], [6.86, 1.88, 6.75], [0.0, 5.24, 7.45], [4.54, 2.62, 7.96], [0.04, 2.59, 8.05], [2.27, 6.61, 8.04], [-2.31, 6.52, 8.05], [-4.53, 7.86, 8.48], [5.63, 0.66, 9.36], [5.69, 4.55, 9.35], [2.29, 2.65, 9.35], [-1.19, 7.17, 10.26], [-1.07, 3.24, 10.26], [2.27, 5.31, 10.26], [0.0, 0.0, 11.27], [0.0, 5.24, 11.66], [4.54, 5.24, 11.66], [2.27, 1.31, 11.66], [6.81, 1.31, 11.66], [4.54, 2.62, 12.1], [1.15, 3.28, 13.04], [1.12, 7.21, 13.04], [-2.27, 5.22, 13.04], [7.92, 1.96, 13.98], [3.42, 5.88, 13.98], [2.27, 0.02, 13.98], [4.54, 2.62, 14.92], [0.0, 0.0, 15.37], [4.54, 0.0, 15.37], [-2.27, 3.93, 15.37], [2.27, 3.93, 15.37], [0.0, 5.24, 15.81], [-3.39, 5.9, 16.75], [1.12, 1.97, 16.75], [2.27, 7.84, 16.75], [3.39, 4.57, 17.69], [3.42, 0.65, 17.69], [6.81, 2.64, 17.69], [0.0, 5.24, 18.63], [4.54, 2.62, 19.07], [0.0, 2.62, 19.07], [2.27, 6.55, 19.07], [-2.27, 6.55, 19.07], [0.0, 0.0, 19.51], [5.69, 0.66, 20.45], [5.66, 4.59, 20.45], [2.27, 2.6, 20.45], [-1.15, 7.19, 21.39], [-1.12, 3.26, 21.39], [2.27, 5.26, 21.39], [0.0, 0.0, 22.33], [-0.0, 5.24, 22.77], [4.53, 5.23, 22.77], [2.28, 1.31, 22.77], [6.8, 1.32, 22.77], [4.54, 2.62, 23.18], [1.2, 3.28, 24.16], [1.1, 7.26, 24.16], [-2.3, 5.18, 24.16], [7.93, 1.95, 25.09], [3.42, 5.89, 25.09], [2.26, 0.01, 25.09], [4.54, 2.62, 26.07], [4.54, 7.86, 26.42], [4.45, 0.01, 26.5], [6.83, 3.85, 26.5], [2.32, 3.99, 26.5], [-0.0, 5.24, 26.56], [5.67, 5.79, 27.82], [1.23, 2.01, 27.82], [6.72, 0.05, 27.81], [1.52, 2.61, 41.26], [-0.77, 6.57, 39.82], [1.54, 5.23, 39.82], [-0.77, 3.9, 39.82], [1.51, 2.62, 38.09], [-0.0, 5.24, 37.67], [3.02, 5.23, 37.07], [0.75, 3.93, 35.46], [3.02, 2.61, 35.45], [0.76, 6.54, 35.45], [3.02, 5.21, 33.77], [1.52, 2.64, 33.27], [-0.0, 5.24, 32.68], [2.29, 1.34, 31.11], [-0.0, 2.66, 31.14], [2.28, 3.91, 30.9], [0.0, 5.23, 29.39], [3.11, 5.33, 28.91], [-3.02, 5.23, 41.26], [8.31, 1.33, 39.82], [-3.0, 7.85, 39.82], [3.77, 6.52, 39.82], [6.05, 5.24, 38.09], [4.54, 7.86, 37.67], [-1.51, 7.85, 37.07], [5.29, 6.55, 35.46], [-1.52, 5.23, 35.45], [0.76, 1.3, 35.45], [3.05, 0.01, 33.76], [6.06, 5.21, 33.28], [4.54, 7.86, 32.78], [6.77, 3.93, 30.88], [4.55, 5.2, 31.13], [-2.23, 6.53, 31.14], [9.07, 0.0, 29.64], [2.9, 0.01, 28.9], [1.52, 7.85, 41.26], [3.77, 3.95, 39.82], [6.08, 2.61, 39.82], [3.77, 1.28, 39.82], [1.51, 7.86, 38.09], [4.54, 2.62, 37.67], [7.56, 2.62, 37.07], [5.29, 1.31, 35.46], [3.02, 7.85, 35.45], [5.29, 3.92, 35.45], [7.54, 2.63, 33.77], [1.48, 7.86, 33.27], [4.53, 2.62, 32.61], [2.23, 6.53, 31.14], [4.55, 0.02, 30.89], [6.77, 1.32, 31.13], [4.53, 2.62, 29.12], [7.59, 2.5, 28.91]], "relaxed_positions_A": [[4.0, 4.99, 6.75], [2.75, 0.97, 6.74], [6.86, 1.88, 6.75], [0.0, 5.24, 7.45], [4.54, 2.62, 7.96], [0.04, 2.59, 8.05], [2.27, 6.61, 8.04], [-2.31, 6.52, 8.05], [-4.53, 7.86, 8.48], [5.63, 0.66, 9.36], [5.69, 4.55, 9.35], [2.29, 2.65, 9.35], [-1.19, 7.17, 10.26], [-1.07, 3.24, 10.26], [2.27, 5.31, 10.26], [0.0, 0.0, 11.27], [0.0, 5.24, 11.66], [4.54, 5.24, 11.66], [2.27, 1.31, 11.66], [6.81, 1.31, 11.66], [4.54, 2.62, 12.1], [1.15, 3.28, 13.04], [1.12, 7.21, 13.04], [-2.27, 5.22, 13.04], [7.92, 1.96, 13.98], [3.42, 5.88, 13.98], [2.27, 0.02, 13.98], [4.54, 2.62, 14.92], [0.0, 0.0, 15.37], [4.54, 0.0, 15.37], [-2.27, 3.93, 15.37], [2.27, 3.93, 15.37], [0.0, 5.24, 15.81], [-3.39, 5.9, 16.75], [1.12, 1.97, 16.75], [2.27, 7.84, 16.75], [3.39, 4.57, 17.69], [3.42, 0.65, 17.69], [6.81, 2.64, 17.69], [0.0, 5.24, 18.63], [4.54, 2.62, 19.07], [0.0, 2.62, 19.07], [2.27, 6.55, 19.07], [-2.27, 6.55, 19.07], [0.0, 0.0, 19.51], [5.69, 0.66, 20.45], [5.66, 4.59, 20.45], [2.27, 2.6, 20.45], [-1.15, 7.19, 21.39], [-1.12, 3.26, 21.39], [2.27, 5.26, 21.39], [0.0, 0.0, 22.33], [-0.0, 5.24, 22.77], [4.53, 5.24, 22.78], [2.27, 1.31, 22.78], [6.81, 1.32, 22.78], [4.54, 2.62, 23.18], [1.19, 3.3, 24.16], [1.08, 7.24, 24.16], [-2.28, 5.18, 24.16], [7.94, 1.96, 25.08], [3.41, 5.9, 25.08], [2.26, 0.01, 25.09], [4.54, 2.62, 26.04], [4.53, 7.86, 26.42], [4.44, 0.05, 26.52], [6.81, 3.83, 26.5], [2.36, 3.99, 26.52], [-0.0, 5.24, 26.69], [5.51, 5.71, 27.75], [1.37, 1.92, 27.75], [6.73, 0.25, 27.76], [1.54, 2.61, 41.33], [-0.75, 6.57, 39.9], [1.56, 5.23, 39.89], [-0.75, 3.9, 39.9], [1.53, 2.62, 38.17], [0.02, 5.24, 37.75], [3.04, 5.24, 37.14], [0.77, 3.93, 35.54], [3.04, 2.62, 35.53], [0.78, 6.55, 35.53], [3.03, 5.21, 33.83], [1.52, 2.62, 33.37], [0.01, 5.25, 32.75], [2.3, 1.33, 31.23], [0.01, 2.66, 31.19], [2.29, 3.89, 31.02], [0.03, 5.23, 29.53], [3.15, 5.24, 28.99], [-3.0, 5.23, 41.33], [8.33, 1.33, 39.9], [-2.98, 7.85, 39.89], [3.79, 6.52, 39.9], [6.07, 5.24, 38.17], [4.56, 7.86, 37.75], [-1.49, 7.86, 37.14], [5.31, 6.55, 35.54], [-1.5, 5.24, 35.53], [0.78, 1.31, 35.53], [3.07, 0.01, 33.84], [6.07, 5.27, 33.37], [4.55, 7.86, 32.83], [6.77, 3.96, 30.98], [4.56, 5.21, 31.22], [-2.22, 6.53, 31.17], [9.09, -0.0, 29.64], [2.97, 0.09, 28.98], [1.54, 7.85, 41.33], [3.79, 3.95, 39.9], [6.1, 2.61, 39.89], [3.79, 1.28, 39.9], [1.53, 7.86, 38.17], [4.56, 2.62, 37.75], [7.58, 2.62, 37.14], [5.31, 1.31, 35.54], [3.04, 7.86, 35.53], [5.31, 3.93, 35.53], [7.55, 2.64, 33.84], [1.54, 7.85, 33.37], [4.56, 2.62, 32.65], [2.25, 6.54, 31.16], [4.59, 0.03, 31.0], [6.8, 1.32, 31.23], [4.53, 2.62, 29.13], [7.53, 2.52, 28.98]], "largest_force_eV_per_A": 0.04}, "notes_on_the_results": {"warnings": ["Alone, the slab of RuTe₂ has states deep in its gap, as a face that isn't fully reconstructed does. Its bare levels, the dipole and the work may therefore be far from a real surface's, and so may the line-up where the crystals hardly bond.", "The Fermi level has reached r²SCAN's own conduction band, whose carriers hold it back, so the barriers are less sure. The edges are read just behind the relaxed atoms.", "A negative barrier's size isn't reliable, since the edges were corrected after the charge had settled, and the k-mesh misses the band's extremum. It means that there is little or no barrier, and that the other is about the gap."]}, "run_times": ["structure search with the learned potential PET-MAD and D3 (126 atoms): 342 s on 16 vCPUs (Intel Xeon).", "r²SCAN+rVV10 potentials and edges of a bulk crystal in our DFT code (12 atoms): 9 s on 16 vCPUs (AMD EPYC).", "HSE06 band edges of a bulk crystal in our DFT code (12 atoms): 16 s on 16 vCPUs (Intel Xeon).", "r²SCAN+rVV10 relaxation of a slab in our DFT code, 2 runs (54 to 126 atoms): 455 to 3,688 s each on 16 vCPUs (Intel Xeon).", "r²SCAN+rVV10 single point of a slab in our DFT code, 2 runs (54 to 126 atoms): 368 to 5,589 s each on 16 vCPUs (Intel Xeon).", "r²SCAN+rVV10 relaxation of a slab in our DFT code, 5 runs (54 to 126 atoms): 85 to 577 s each on 16 vCPUs (Intel Xeon).", "r²SCAN+rVV10 single point of a slab in our DFT code, 5 runs (54 to 126 atoms): 79 to 763 s each on 16 vCPUs (Intel Xeon)."]}